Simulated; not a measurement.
{"material": "I4/m Nb₅Se₄(110) on P2₁/c HfO₂(10-1)", "family": "metals on semiconductors and insulators", "design": {"substrate": "HfO2", "film": "Nb5Se4", "fit": 1}, "method": "One abrupt interface between two stoichiometric slabs in vacuum, at 0 K, with the film strained to the substrate. Indices are on the axes of each space group's standard setting. Each crystal was relaxed beforehand in r²SCAN+rVV10 in VASP. The learned potential PET-MAD ranked its faces and endings, and with D3 chose the arrangement, and but for magnetic metals and some other magnets set the film's thinning and inner displacements and each slab's far face, which DFT holds as they are. r²SCAN+rVV10 in our DFT code (PAW, 480 eV, dipole correction) relaxed up to 6 Å on each side of the interface, and the same atoms of each slab alone, for up to three pairs of endings. The values are those of the pair with the highest work of separation less the cost of its two cuts, which is the potential's less what the bare slabs gain in DFT. Band edges are those of the unstrained bulk crystals in HSE06, plus any spin–orbit shift from r²SCAN in VASP, lined up by the atoms' potentials in each slab's middle, and followed to the interface along any field there.", "check_against_measurements": {"summary": "The barriers were compared with published measurements on 249 pairs, whatever face was measured and with a pair's two barriers related by its measured gap, and were 0.45 eV off for electrons and 0.53 for holes (root mean square), with the largest misses on wide gaps. Their differences between two substrates under one metal beat predicting none, though for electrons only narrowly without the gaps of over 5 eV, but those between two metals on one substrate didn't: they were 0.44 eV off against 0.38, though 70% of those measured at 0.2 eV or more had the right sign. The works were compared with those of 62 pairs, mostly from liquid drops on ceramics or glass and then raised by 28% (the median by which the solid metals' calculated surface energies exceed their liquids' measured surface tensions), and were 0.76 J/m² too high on average, most of all on nitrides, SiC and diamond, and their differences were worse than predicting none (1.04 against 0.54 J/m²). The dipole is unchecked. Where two metals' barriers were calculated to differ by 0.65 eV or more, the measured difference was typically a third of that, so a ranking of metals is the calculation's, and may not hold in real contacts. The 25 electron barriers that were calculated at 0.6 eV or less, with 1.5 eV or more for holes, were 0.5 eV too low on average. About a fifth of the library was added after this comparison: most of its magnets, ordered alloys and semimetals, every crystal of over 24 atoms, and those with Pr, Nd or a noble gas. Eleven electron barriers with those metals, seven of them Cr's, were then 0.77 eV off, or 0.43 without Cr on BN, which was 2.2 eV too low. Three more were stopped unfinished.", "properties": {"electron barrier": {"bar": "missed, with an error in a change of substrate of 0.63 eV, against a bar of 0.40 and 1.31 for predicting no change", "least_change_taken_as_resolved": "0.65 eV"}, "hole barrier": {"bar": "missed, with an error in a change of substrate of 0.80 eV, against a bar of 0.40 and 1.71 for predicting no change", "least_change_taken_as_resolved": "0.8 eV"}}, "failed": {"a barrier's change between two metals on one substrate": "an error of 0.44 eV, against a bar of 0.40 and 0.38 for predicting no change", "work of separation": "an error in a change of 1.04 J/m², against a bar of 0.45 and 0.54 for predicting no change"}}, "known_limit": "Against measurements of liquid metals on crystals with a gap, this method's works of separation did worse than predicting no change. They are those of ideal, clean faces, and can be many times the measured ones, above all on diamond, SiC and nitrides.", "warnings": ["Nothing tests how far the two crystals would react in time, or whether this interface could be grown. Other faces, endings or oxygen contents can give very different values."], "caution": "Some of these results are doubtful; see the notes after them.", "substrate": {"formula": "HfO2", "space_group": "P2_1/c", "lattice_lengths_A": [5.093, 5.17, 5.267], "face": "(10-1)", "cells_in_the_ending": 1, "outer_planes_before_relaxing": "O, HfO at 0.7 Å, HfO at 1.1 Å, O₂ at 1.9 Å (the cut goes through a plane of O₂, and leaves it partly filled, with O)", "on_the_relaxed_bare_face": "each element's outermost atom lies at a depth of 0.0 Å for O and 1.0 Å for Hf", "hse06_gap_eV": 5.67, "r2scan_rvv10_gap_without_spin_orbit_coupling_eV": 4.57, "spin_orbit_coupling_included": true, "bare_ionisation_energy_eV": 7.59, "bare_electron_affinity_eV": 1.92}, "film": {"formula": "Nb5Se4", "space_group": "I4/m", "lattice_lengths_A": [9.904, 9.904, 3.444], "face": "(110)", "cells_in_the_ending": 1, "outer_planes_before_relaxing": "NbSe, Se at 0.8 Å, Nb at 1.9 Å, Nb at 2.4 Å", "on_the_relaxed_bare_face": "each element's outermost atom lies at a depth of 0.0 Å for Se and 0.7 Å for Nb", "note": "The lattice lengths are the unstrained crystal's, and the bare levels the strained film's.", "bare_work_function_eV": 4.2}, "fit": "3 cells of Nb₅Se₄(110) on 2 of HfO₂(10-1), with [1-13] along [111], in 69.3 Å² and 174 atoms; the film is strained by +0.1% and −4.3% in the plane and +1.6% along its normal", "values": {"electron_barrier_eV": 1.85, "hole_barrier_eV": 3.82, "work_of_separation_J_per_m2": 1.08, "shortest_distance_across_A": 2.08, "interface_dipole_eV": 0.43}, "standard_errors": {}, "definitions": {"electron_barrier_eV": "The substrate's conduction edge less the Fermi level.", "hole_barrier_eV": "The Fermi level less the substrate's valence edge.", "work_of_separation_J_per_m2": "The energy to part the interface into two relaxed slabs, with the film still strained.", "shortest_distance_across_A": "The shortest distance between an atom of the substrate and one of the film.", "interface_dipole_eV": "How far joining raises the film's levels against the substrate's, from where a common vacuum level puts them."}, "search": ["the learned potential PET-MAD, with D3's dispersion, relaxed 32 placings, and has a work of separation of 1.29 J/m² for this one", "HfO₂ ends, before relaxing and in one cell of its face, in O, HfO at 0.7 Å, HfO at 1.1 Å, O₂ at 1.9 Å (the cut goes through a plane of O₂, and leaves it partly filled, with O)", "Nb₅Se₄ ends, before relaxing and in one cell of its face, in NbSe, Se at 0.8 Å, Nb at 1.9 Å, Nb at 2.4 Å"], "other_endings": [], "bonding": "shortest distance across 2.08 Å (Nb–O, the film's atom first); contacts within 1.17 times their covalent radii and 0.7 Å of both atoms' shortest: Nb–O 4.3 per nm² at 2.08–2.41 Å, Se–Hf 4.3 per nm² at 2.64–3.33 Å", "structure": {"cell_A": [[5.17, 6.701, 0.0], [-5.17, 6.701, 0.0], [0.0, 0.0, 48.0]], "symbols": "O Hf O O Hf O O Hf O O Hf O O Hf O O Hf O O Hf O O Hf O O Hf O O Hf O O Hf O O Hf O O Hf O O Hf O O Hf O O Hf O O Hf O O Hf O O Hf O O Hf O O Hf O O Hf O O Hf O O Hf O O Hf O O Hf O O Hf O O Hf O O Hf O O Hf O O Hf O O Hf O O Hf O O Hf O O Hf O O Hf O O Hf O O Hf O O Hf O O Hf O Se Nb Se Nb Nb Nb Se Nb Se Se Nb Se Nb Nb Nb Se Nb Se Se Nb Se Nb Nb Nb Se Nb Se Se Nb Se Nb Nb Nb Se Nb Se Se Nb Se Nb Nb Nb Se Nb Se Se Nb Se Nb Nb Nb Se Nb Se", "substrate_atoms": 120, "positions_from_the_learned_potential_A": [[-0.41, 12.57, 7.18], [-0.17, 7.64, 8.12], [-1.22, 9.59, 8.09], [1.23, 2.55, 8.3], [0.09, 4.4, 8.5], [0.97, 6.37, 9.14], [-1.67, 7.42, 9.35], [-2.43, 9.39, 9.79], [-1.32, 11.38, 9.99], [1.33, 4.21, 10.33], [2.38, 6.15, 10.54], [-3.46, 8.09, 11.07], [-0.88, 9.22, 11.26], [-0.22, 11.1, 11.91], [3.93, 6.39, 12.06], [1.25, 5.92, 12.33], [0.21, 1.22, 12.44], [0.85, 3.14, 13.1], [-1.74, 10.94, 13.26], [2.8, 6.17, 13.9], [-1.33, 8.15, 14.04], [-3.84, 7.67, 14.3], [-2.8, 9.64, 14.44], [1.74, 4.88, 15.07], [4.32, 5.98, 15.24], [-0.21, 7.91, 15.87], [-1.25, 9.89, 16.01], [1.25, 2.71, 16.27], [0.21, 4.68, 16.41], [0.85, 6.62, 17.05], [-1.74, 7.72, 17.21], [-2.37, 9.66, 17.85], [-1.33, 11.63, 17.99], [1.33, 4.45, 18.25], [2.37, 6.43, 18.39], [-3.43, 8.36, 19.02], [-0.85, 9.46, 19.19], [-0.21, 11.4, 19.82], [3.92, 6.67, 19.96], [1.25, 6.19, 20.22], [0.21, 1.47, 20.36], [0.85, 3.4, 21.0], [3.43, 4.5, 21.16], [2.79, 6.43, 21.8], [-1.34, 8.4, 21.95], [-3.85, 7.93, 22.22], [2.37, 3.22, 22.31], [1.7, 5.12, 22.97], [4.23, 6.27, 23.29], [-0.21, 8.18, 23.75], [-1.22, 10.12, 23.91], [1.3, 2.94, 24.21], [0.19, 4.96, 24.38], [-4.19, 6.91, 24.92], [-1.54, 8.0, 25.3], [-2.46, 9.97, 25.67], [3.83, 5.06, 25.92], [1.36, 4.72, 26.07], [2.46, 6.6, 26.17], [-3.16, 8.62, 27.05], [-0.41, 5.87, 7.18], [-0.17, 0.94, 8.12], [-1.22, 2.89, 8.09], [1.23, 9.25, 8.3], [0.09, 11.1, 8.5], [-4.2, 6.37, 9.14], [3.5, 7.42, 9.35], [2.74, 9.39, 9.79], [-1.32, 4.68, 9.99], [1.33, 10.91, 10.33], [-2.79, 6.15, 10.54], [1.71, 8.09, 11.07], [-0.88, 2.51, 11.26], [-0.22, 4.4, 11.91], [-1.24, 6.39, 12.06], [-3.92, 5.92, 12.33], [0.21, 7.92, 12.44], [0.85, 9.84, 13.1], [-1.74, 4.24, 13.26], [-2.37, 6.17, 13.9], [3.84, 8.15, 14.04], [1.33, 7.67, 14.3], [2.37, 9.64, 14.44], [-3.43, 4.88, 15.07], [-0.85, 5.98, 15.24], [-0.21, 1.21, 15.87], [-1.25, 3.19, 16.01], [1.25, 9.41, 16.27], [0.21, 11.38, 16.41], [-4.32, 6.62, 17.05], [3.43, 7.72, 17.21], [2.8, 9.66, 17.85], [-1.33, 4.93, 17.99], [1.33, 11.15, 18.25], [-2.8, 6.43, 18.39], [1.74, 8.36, 19.02], [-0.85, 2.76, 19.19], [-0.21, 4.7, 19.82], [-1.25, 6.67, 19.96], [-3.92, 6.19, 20.22], [0.21, 8.17, 20.36], [0.85, 10.11, 21.0], [-1.74, 4.5, 21.16], [-2.38, 6.43, 21.79], [3.84, 8.4, 21.96], [1.33, 7.94, 22.22], [2.37, 9.93, 22.32], [-3.47, 5.12, 22.98], [-0.91, 6.27, 23.24], [-0.22, 1.48, 23.77], [-1.23, 3.42, 23.91], [1.3, 9.66, 24.26], [0.21, 11.66, 24.43], [0.97, 6.93, 24.92], [3.67, 8.06, 25.38], [-2.44, 3.3, 25.71], [-1.35, 5.09, 25.88], [1.37, 11.46, 26.16], [-2.74, 6.64, 26.23], [2.11, 8.65, 27.22], [0.33, 9.82, 40.82], [0.33, 1.17, 40.33], [-3.12, 5.97, 39.95], [2.05, 10.37, 38.79], [-3.12, 8.19, 38.25], [0.33, 12.72, 37.84], [0.33, 10.42, 36.68], [2.05, 8.58, 35.99], [-3.12, 6.57, 35.87], [2.05, 9.72, 33.63], [-3.12, 7.71, 33.51], [0.33, 12.57, 32.84], [0.3, 10.28, 31.66], [-1.34, 8.1, 31.22], [-3.12, 6.02, 30.75], [2.06, 10.45, 29.66], [0.66, 8.43, 28.97], [-4.93, 6.59, 28.74], [-1.4, 3.12, 40.82], [-1.4, 7.87, 40.33], [0.33, 5.97, 39.95], [0.33, 3.67, 38.79], [0.33, 8.19, 38.25], [-1.4, 6.02, 37.84], [-1.4, 3.72, 36.68], [0.33, 1.88, 35.99], [0.33, 6.57, 35.87], [0.33, 3.02, 33.63], [0.33, 7.71, 33.51], [-1.39, 5.87, 32.83], [-1.37, 3.58, 31.67], [2.04, 8.13, 31.3], [0.35, 5.91, 30.72], [0.22, 3.58, 29.51], [3.49, 8.42, 29.02], [-1.32, 6.6, 28.77], [2.05, 3.12, 40.82], [2.05, 7.87, 40.33], [3.77, 5.97, 39.95], [-1.4, 10.37, 38.79], [3.77, 8.19, 38.25], [2.05, 6.02, 37.84], [2.05, 3.72, 36.68], [-1.4, 8.58, 35.99], [3.77, 6.57, 35.87], [-1.4, 9.72, 33.63], [3.77, 7.71, 33.51], [2.05, 5.85, 32.82], [2.05, 3.52, 31.6], [0.26, 1.39, 31.22], [3.75, 5.9, 30.74], [-1.3, 10.27, 29.49], [-3.15, 8.49, 29.12], [2.07, 6.2, 28.76]], "relaxed_positions_A": [[-0.41, 12.57, 7.18], [-0.17, 7.64, 8.12], [-1.22, 9.59, 8.09], [1.23, 2.55, 8.3], [0.09, 4.4, 8.5], [0.97, 6.37, 9.14], [-1.67, 7.42, 9.35], [-2.43, 9.39, 9.79], [-1.32, 11.38, 9.99], [1.33, 4.21, 10.33], [2.38, 6.15, 10.54], [-3.46, 8.09, 11.07], [-0.88, 9.22, 11.26], [-0.22, 11.1, 11.91], [3.93, 6.39, 12.06], [1.25, 5.92, 12.33], [0.21, 1.22, 12.44], [0.85, 3.14, 13.1], [-1.74, 10.94, 13.26], [2.8, 6.17, 13.9], [-1.33, 8.15, 14.04], [-3.84, 7.67, 14.3], [-2.8, 9.64, 14.44], [1.74, 4.88, 15.07], [4.32, 5.98, 15.24], [-0.21, 7.91, 15.87], [-1.25, 9.89, 16.01], [1.25, 2.71, 16.27], [0.21, 4.68, 16.41], [0.85, 6.62, 17.05], [-1.74, 7.72, 17.21], [-2.37, 9.66, 17.85], [-1.33, 11.63, 17.99], [1.33, 4.45, 18.25], [2.37, 6.43, 18.39], [-3.43, 8.36, 19.02], [-0.85, 9.46, 19.19], [-0.21, 11.4, 19.82], [3.92, 6.67, 19.96], [1.25, 6.19, 20.22], [0.21, 1.47, 20.36], [0.85, 3.4, 21.0], [3.43, 4.5, 21.16], [2.8, 6.43, 21.82], [-1.34, 8.41, 21.93], [-3.84, 7.94, 22.2], [2.37, 3.22, 22.32], [1.71, 5.13, 22.97], [4.28, 6.26, 23.23], [-0.21, 8.19, 23.75], [-1.22, 10.13, 23.89], [1.29, 2.95, 24.2], [0.17, 4.96, 24.4], [-4.21, 6.92, 24.93], [-1.59, 7.99, 25.22], [-2.46, 9.99, 25.66], [3.82, 5.09, 25.89], [1.36, 4.74, 26.05], [2.43, 6.62, 26.18], [-3.12, 8.64, 27.02], [-0.41, 5.87, 7.18], [-0.17, 0.94, 8.12], [-1.22, 2.89, 8.09], [1.23, 9.25, 8.3], [0.09, 11.1, 8.5], [-4.2, 6.37, 9.14], [3.5, 7.42, 9.35], [2.74, 9.39, 9.79], [-1.32, 4.68, 9.99], [1.33, 10.91, 10.33], [-2.79, 6.15, 10.54], [1.71, 8.09, 11.07], [-0.88, 2.51, 11.26], [-0.22, 4.4, 11.91], [-1.24, 6.39, 12.06], [-3.92, 5.92, 12.33], [0.21, 7.92, 12.44], [0.85, 9.84, 13.1], [-1.74, 4.24, 13.26], [-2.37, 6.17, 13.9], [3.84, 8.15, 14.04], [1.33, 7.67, 14.3], [2.37, 9.64, 14.44], [-3.43, 4.88, 15.07], [-0.85, 5.98, 15.24], [-0.21, 1.21, 15.87], [-1.25, 3.19, 16.01], [1.25, 9.41, 16.27], [0.21, 11.38, 16.41], [-4.32, 6.62, 17.05], [3.43, 7.72, 17.21], [2.8, 9.66, 17.85], [-1.33, 4.93, 17.99], [1.33, 11.15, 18.25], [-2.8, 6.43, 18.39], [1.74, 8.36, 19.02], [-0.85, 2.76, 19.19], [-0.21, 4.7, 19.82], [-1.25, 6.67, 19.96], [-3.92, 6.19, 20.22], [0.21, 8.17, 20.36], [0.85, 10.11, 21.0], [-1.74, 4.5, 21.16], [-2.38, 6.43, 21.81], [3.84, 8.41, 21.94], [1.34, 7.95, 22.2], [2.37, 9.93, 22.34], [-3.46, 5.13, 22.98], [-0.87, 6.27, 23.18], [-0.21, 1.48, 23.77], [-1.24, 3.42, 23.91], [1.29, 9.67, 24.26], [0.2, 11.67, 24.45], [0.94, 6.94, 24.91], [3.62, 8.02, 25.29], [-2.45, 3.29, 25.74], [-1.36, 5.12, 25.85], [1.38, 11.45, 26.16], [-2.75, 6.65, 26.24], [2.06, 8.6, 27.14], [0.35, 9.72, 40.89], [0.35, 1.07, 40.4], [-3.1, 5.87, 40.02], [2.07, 10.27, 38.85], [-3.1, 8.09, 38.32], [0.35, 12.62, 37.91], [0.35, 10.32, 36.75], [2.07, 8.48, 36.06], [-3.1, 6.47, 35.94], [2.07, 9.62, 33.7], [-3.1, 7.61, 33.58], [0.35, 12.45, 32.86], [0.33, 10.14, 31.7], [-1.34, 7.98, 31.24], [-3.11, 5.91, 30.81], [2.07, 10.36, 29.64], [0.65, 8.31, 29.04], [-4.92, 6.51, 28.76], [-1.37, 3.02, 40.89], [-1.38, 7.77, 40.4], [0.35, 5.87, 40.02], [0.35, 3.57, 38.85], [0.35, 8.09, 38.32], [-1.38, 5.92, 37.91], [-1.37, 3.62, 36.75], [0.35, 1.78, 36.06], [0.35, 6.47, 35.94], [0.35, 2.92, 33.7], [0.35, 7.61, 33.58], [-1.38, 5.75, 32.84], [-1.37, 3.44, 31.7], [2.07, 8.02, 31.35], [0.4, 5.84, 30.81], [0.28, 3.49, 29.58], [3.52, 8.33, 29.04], [-1.29, 6.51, 28.79], [2.07, 3.02, 40.89], [2.07, 7.77, 40.4], [3.8, 5.87, 40.02], [-1.37, 10.27, 38.85], [3.8, 8.09, 38.32], [2.07, 5.92, 37.91], [2.07, 3.62, 36.75], [-1.37, 8.48, 36.06], [3.8, 6.47, 35.94], [-1.37, 9.62, 33.7], [3.8, 7.61, 33.58], [2.07, 5.71, 32.87], [2.08, 3.39, 31.68], [0.31, 1.27, 31.25], [3.75, 5.83, 30.82], [-1.3, 10.18, 29.56], [-3.13, 8.33, 29.08], [2.09, 6.16, 28.77]], "largest_force_eV_per_A": 0.033}, "notes_on_the_results": {"warnings": ["HfO₂'s bare levels, and so the dipole, are those of its partly filled plane, and may be far from a real surface's. So may the line-up, where the crystals hardly bond."]}, "run_times": ["structure search with the learned potential PET-MAD and D3 (174 atoms): 481 s on 16 vCPUs (AMD EPYC).", "r²SCAN+rVV10 potentials and edges of a bulk crystal in our DFT code (12 atoms): 13 s on 16 vCPUs (AMD EPYC).", "HSE06 band edges of a bulk crystal in our DFT code (12 atoms): 9 s on 16 vCPUs (AMD EPYC).", "r²SCAN+rVV10 relaxation of a slab in our DFT code, 3 runs (54 to 174 atoms): 112 to 728 s each on 16 vCPUs (AMD EPYC).", "r²SCAN+rVV10 single point of a slab in our DFT code, 3 runs (54 to 174 atoms): 48 to 458 s each on 16 vCPUs (AMD EPYC)."]}